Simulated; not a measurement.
{"property": "cleavage", "host": "BeTe", "host_structure": "zinc-blende", "plane": "(1 1 1)", "series": ["The cleavage of zinc-blende BeTe", "The cleavage of zinc-blende crystals on (1 1 1)"], "definition": "The work of separation is the energy to part the crystal at a cut, per unit area, and so is the sum of the two new faces' energies. The rigid one moves the two sides apart with no atom relaxed, and the traction is its slope with the opening. The cut is the one with the lowest relaxed work that was found in the plane's own cell, and the lowest work also counts any wider cell that was searched. Griffith's toughness is the stress intensity at which a sharp mode-I crack on this plane releases the lowest work, by anisotropic elasticity in plane strain. It is given as a range over the directions of the crack's front. It leaves out lattice trapping and plastic flow, so a ductile metal's real toughness is far higher. The z axis is the plane's normal, so a slab's upper face is (1 1 1).", "method": "r²SCAN in VASP 6.6.1 (a patched build), on 12 atoms that are 19.6 Å thick, in a cell of 4.00 × 4.00 Å at 60°, with about 12.5 Å of vacuum once they're apart. The learned potential PET-MAD ranked 3 cuts of the plane's own cell, and searched the lowest for other forms, in 62 relaxations from shakes and bursts of heat. It searched 1 doubled cell and the 2×2 one likewise, for reconstructions and stepped cuts, in 3538 more. r²SCAN then relaxed the starts that are listed, and every value and structure here is DFT's. No atom was added or removed, and a reconstruction of a longer period would be missed. Proposed forms in which a layer peels off were left out, since in a metastable crystal they begin another phase. So were clean faces on which the search's heat or hard shakes had put an atom on another element's site, or sunk one metal below another, which takes diffusion. The slab's middle, with 4 of its atoms, was held as in the crystal. The rest was relaxed on 36 k-points, and the energy is on 81 k-points, with Gaussian smearing of 0.1 eV and, where its faces differ, a dipole correction. A relaxation had that only if the slab has a gap and its two vacuum levels differ by over 1 eV. The closed cell has the same points in the plane, and its cut was opened by lengthening its third vector, with fewer points along that as it opens. All values are from plane waves to 600 eV and the PAW datasets Be and Te (but Te_GW in HSE06). Stresses were corrected for the basis's Pulay stress. Moments, parallel on each face, were tried on the atoms that lose bonds, in the rigid cut and in any low slab with a gap under 0.6 eV. A magnetic state is given if it's over 4 meV lower, so where moments are just setting in, a traction can be too high by a few per cent of the peak. PBEsol and r²SCAN+rVV10 repeated the key energies, and the traction at r²SCAN's peak, as single points on its structures, strained to their own lattices, but for r²SCAN+rVV10, which is on r²SCAN's. HSE06 repeated the relaxed work on the unstrained structures and 16 k-points, with r²SCAN's change to the finer mesh added. The other functionals had the starting moments of r²SCAN's magnetic states, and tried no others. Bader's charges are from critic2. Neighbours are listed out to 2.99 Å, or to 1.22 times the nearest one's distance if that is more, and gaps are those on the k-mesh. There is no spin–orbit coupling, zero-point motion or temperature.", "known_errors": "On the cases calculated so far, the main method missed its check against published measurements, most of them taken from abstracts or at second hand: Griffith's toughness was off by 31% (0.18 MPa√m) at the median of 37 measured planes of brittle crystals, and too low in 25, and the order was right in 92% of the pairs whose measurements differ by over 30%. The plane of lowest toughness was one that is seen to cleave most readily in 36 of 47 crystals. In a sample of planes, a finer k-mesh or a thicker slab moved the work by under 1%, but by 3% where a face reconstructs deeply. Single points in a second code, our DFT code, on the same structures gave most works within 2%, and all within about 4%. With dispersion a slab still attracts its images: twice the vacuum raised such functionals' works by up to 0.013 J/m², which is 3% of a layered crystal's. A harder search of the wider cells was then added wherever a wider form competes, except in metallic elements, but such a plane may have a still lower one. The traction is that of the cut of the lowest rigid work, and on the learned potential another cut's peak is over 10% lower in 4% of planes.", "doubts": ["Some of these results are doubtful; see the notes after them."], "rigid_work_of_separation_J_per_m2": {"r2SCAN": 2.58, "PBEsol": 2.57, "r2SCAN+rVV10": 2.81}, "relaxed_work_of_separation_J_per_m2": {"r2SCAN": 2.38, "PBEsol": 2.38, "r2SCAN+rVV10": 2.62, "HSE06": 2.5}, "relaxed_work_of_separation_in_a_wider_cell_J_per_m2": {"r2SCAN": 1.25, "PBEsol": 1.343, "r2SCAN+rVV10": 1.501, "HSE06": 1.254}, "agreement_on_the_lowest_work": "The methods span 0.251 J/m², or 19% of their mean size.", "peak_traction_GPa": {"r2SCAN": 13.2, "PBEsol": 13.5, "r2SCAN+rVV10": 13.7}, "agreement_on_the_traction": "The methods span 0.5 GPa, or 4% of their mean size.", "opening_at_the_peak_r2SCAN_ang": 0.66, "Griffith_toughness_r2SCAN_MPa_sqrt_m": [0.371, 0.373], "stiffness_along_the_normal_r2SCAN_GPa": 129, "cut": {"bonds_broken_in_the_cell": "1 Be–Te of 2.45 Å", "outermost_atoms": "1 Be on the upper face and 1 Te on the lower", "gap_between_its_atomic_planes_ang": 2.45, "bonds_broken_per_nm2": 7.2, "rigid_work_per_broken_bond_r2SCAN_eV": 2.24}, "perfect_crystal_r2SCAN": {"space_group": "F-43m (216)", "conventional_cell_to_which_the_indices_refer": {"a_ang": 5.663}, "gap_eV": 2.38, "atoms": [{"element": "Te", "neighbours_ang": "4 Be at 2.452", "bader_charge_e": -1.53}, {"element": "Be", "neighbours_ang": "4 Te at 2.452", "bader_charge_e": 1.53}]}, "rigid_opening_r2SCAN": {"columns": ["opening_ang", "energy_J_per_m2", "traction_GPa", "gap_eV", "largest_moment_muB"], "rows": ["0 | 0.0 | 0.0 | 2.44 | –", "0.15 | 0.057 | 6.97 | 2.43 | –", "0.3 | 0.193 | 10.7 | 2.34 | –", "0.45 | 0.368 | 12.5 | 2.19 | –", "0.6 | 0.562 | 13.1 | 1.99 | –", "0.66 | 0.641 | 13.2 | 1.9 | –", "0.8 | 0.824 | 13.0 | 1.67 | –", "1.05 | 1.137 | 11.9 | 1.25 | –", "1.4 | 1.522 | 10.0 | 0.68 | –", "1.9 | 1.953 | 7.05 | 0.0 | –", "2.6 | 2.275 | 2.7 | 0.0 | 0.09", "3.6 | 2.431 | 0.73 | 0.0 | 0.12", "apart | 2.58 | – | 0.0 | 0.15"]}, "starts_on_the_coarser_mesh_r2SCAN": [{"start": "the rigid cut", "work_J_per_m2": 2.46}, {"start": "the potential's lowest", "work_J_per_m2": 2.49}, {"start": "a trial of moments", "work_J_per_m2": 2.38, "ended": "as the one given"}, {"start": "a shake of the best", "work_J_per_m2": 2.38}, {"start": "the potential's lowest", "cells": 4, "cut": "another, which is stepped", "work_J_per_m2": 1.25, "ended": "as the one given"}, {"start": "the potential's lowest", "cells": 4, "cut": "another, which is stepped", "work_J_per_m2": 1.61}, {"start": "the potential's lowest", "cells": 2, "work_J_per_m2": 2.22}, {"start": "a shake of the best", "cells": 4, "cut": "another, which is stepped", "work_J_per_m2": 1.25}], "relaxed_slab_r2SCAN": {"slab_gap_eV": 0.0, "work_function_eV": {"upper_face": 3.12, "lower_face": 6.58}, "moment_muB_per_cell": 0.39, "outermost_atoms_of_the_upper_face": [{"element": "Be", "depth_ang": 0.0, "moved_outwards_ang": -0.31, "moved_sideways_ang": 0.0, "neighbours_ang": "3 Te at 2.346", "bader_charge_e": 1.39, "moment_muB": 0.13}, {"element": "Te", "depth_ang": 0.4, "moved_outwards_ang": 0.1, "moved_sideways_ang": 0.0, "neighbours_ang": "3 Be at 2.346, 1 Be at 2.558", "bader_charge_e": -1.68, "moment_muB": -0.03}], "outermost_atoms_of_the_lower_face": [{"element": "Te", "depth_ang": 0.0, "moved_outwards_ang": 0.18, "moved_sideways_ang": 0.0, "neighbours_ang": "3 Be at 2.501", "bader_charge_e": -1.18, "moment_muB": 0.0}, {"element": "Be", "depth_ang": 0.96, "moved_outwards_ang": 0.04, "moved_sideways_ang": 0.0, "neighbours_ang": "1 Te at 2.470, 3 Te at 2.501", "bader_charge_e": 1.5, "moment_muB": 0.0}], "structure": {"cell_ang": [[4.004, 0.0, 0.0], [2.002, 3.468, 0.0], [0.0, 0.0, 29.7]], "atoms_ang": ["Te 0.000 0.000 6.071", "Be 2.002 1.156 7.027", "Te 2.002 1.156 9.497", "Be 4.004 2.312 10.292", "Te 4.004 2.312 12.789", "Be 6.006 3.468 13.606", "Te 6.006 3.468 16.058", "Be 8.008 4.624 16.875", "Te 8.008 4.624 19.371", "Be 10.010 5.779 20.143", "Te 10.010 5.779 22.701", "Be 12.012 6.935 23.100"]}}, "slab_in_the_wider_cell_r2SCAN": {"cell": "8.01 × 8.01 Å at 60°", "sort": "a stepped cut, which shares the atoms otherwise between the sides", "slab_gap_eV": 2.07, "ionisation_energy_of_the_highest_filled_level_which_may_be_a_surface_state_eV": {"upper_face": 4.85, "lower_face": 5.12}, "outermost_atoms_of_the_upper_face": [{"element": "Be", "depth_ang": 0.0, "neighbours_ang": "2 Te at 2.324, 1 Te at 2.448", "bader_charge_e": 1.53}, {"element": "Te", "depth_ang": 0.06, "neighbours_ang": "2 Be at 2.324, 1 Be at 2.483", "bader_charge_e": -1.51}, {"element": "Te", "depth_ang": 0.12, "neighbours_ang": "3 Be at 2.448, 1 Be at 2.521", "bader_charge_e": -1.54}], "outermost_atoms_of_the_lower_face": [{"element": "Be", "depth_ang": 0.0, "neighbours_ang": "1 Be at 2.081, 3 Te at 2.395", "bader_charge_e": 1.5}, {"element": "Te", "depth_ang": 0.62, "neighbours_ang": "3 Be at 2.387", "bader_charge_e": -1.51}, {"element": "Te", "depth_ang": 0.83, "neighbours_ang": "1 Be at 2.394, 2 Be at 2.541, 1 Be at 2.572", "bader_charge_e": -1.5}, {"element": "Be", "depth_ang": 1.62, "neighbours_ang": "1 Te at 2.387, 1 Te at 2.498, 2 Te at 2.541", "bader_charge_e": 1.53}, {"element": "Be", "depth_ang": 2.08, "neighbours_ang": "1 Be at 2.081, 1 Te at 2.292, 3 Te at 2.569", "bader_charge_e": 1.49}], "structure": {"cell_ang": [[8.008, 0.0, 0.0], [4.004, 6.935, 0.0], [0.0, 0.0, 32.1]], "atoms_ang": ["Te 1.945 1.188 8.628", "Te 4.004 4.623 8.418", "Te 6.064 1.189 8.628", "Te 8.008 4.557 8.628", "Be 0.001 2.311 7.795", "Be 5.883 5.708 9.413", "Be 8.006 2.313 9.876", "Be 10.134 5.708 9.413", "Te 4.004 2.315 11.907", "Te 6.003 5.777 11.907", "Te 8.008 2.311 12.169", "Te 10.013 5.777 11.907", "Be 4.004 2.454 9.413", "Be 8.008 6.935 12.753", "Be 10.056 3.493 12.796", "Be 12.012 6.883 12.796", "Te 6.006 3.467 15.241", "Te 8.008 6.935 15.241", "Te 10.010 3.467 15.241", "Te 12.012 6.935 15.241", "Be 5.961 3.493 12.796", "Be 10.010 8.091 16.058", "Be 12.012 4.623 16.058", "Be 14.014 8.091 16.058", "Te 8.008 4.623 18.510", "Te 10.010 8.091 18.510", "Te 12.012 4.623 18.510", "Te 14.014 8.091 18.510", "Be 8.008 4.623 16.058", "Be 12.012 9.247 19.324", "Be 14.013 5.778 19.323", "Be 16.016 9.248 19.323", "Te 10.010 5.779 21.788", "Te 12.020 9.242 21.775", "Te 14.015 5.788 21.775", "Te 16.009 9.242 21.775", "Be 10.012 5.778 19.337", "Be 14.014 10.401 22.635", "Be 16.014 6.936 22.636", "Be 18.018 10.403 22.535", "Te 12.127 7.001 25.115", "Te 14.014 10.271 25.115", "Te 15.902 7.001 25.115", "Te 18.019 10.403 25.056", "Be 12.014 6.936 22.635", "Be 15.901 11.625 25.175", "Be 18.018 7.958 25.175", "Be 20.136 11.625 25.175"]}}, "notes_on_the_results": {"doubts": ["The narrow slab relaxed without the dipole correction, though its faces' levels differ by 3.5 eV. With it its ions would move a little, and those levels with them.", "The cut's two faces differ, and charge or a field can pass between them through so thin a slab. The work may then depend on its thickness. The rigid cut has no gap, as is usual for a polar cut, whose work may be much lower with a stepped cut in a larger cell than was searched.", "HSE06 ended with another total moment than r²SCAN's, so its value may be another state's."]}, "run_times": ["r²SCAN relaxation of the crystal, in VASP (2 atoms): 111 s on 16 vCPUs (AMD EPYC).", "a search of cuts and their faces on the learned potential PET-MAD (12 atoms): 90 s on 16 vCPUs (Intel Xeon).", "r²SCAN relaxation of a slab, in VASP, 5 runs (12 to 24 atoms): 225 to 1,543 s each on 16 vCPUs (AMD EPYC, Intel Xeon).", "r²SCAN trial of moments, in VASP, 4 runs (12 to 24 atoms): 348 to 846 s each on 16 vCPUs (AMD EPYC, Intel Xeon).", "r²SCAN relaxation of a slab, from a shake, in VASP (12 atoms): 773 s on 16 vCPUs (AMD EPYC).", "r²SCAN single point of the closed cell, in VASP, 2 runs (12 atoms): 19 to 50 s each on 16 vCPUs (Intel Xeon).", "r²SCAN single point of a slab, in VASP, 3 runs (12 atoms): 283 to 1,214 s each on 16 vCPUs (AMD EPYC, Intel Xeon).", "r²SCAN single point of a partly opened cut, in VASP, 11 runs (12 atoms): 59 to 447 s each on 16 vCPUs (AMD EPYC, Intel Xeon).", "PBEsol relaxation of the crystal, in VASP (2 atoms): 20 s on 16 vCPUs (Intel Xeon).", "PBEsol single point of the closed cell, in VASP (12 atoms): 33 s on 16 vCPUs (AMD EPYC).", "PBEsol single point of a slab, in VASP, 2 runs (12 atoms): 340 to 504 s each on 16 vCPUs (AMD EPYC).", "PBEsol single point of a partly opened cut, in VASP (12 atoms): 27 s on 16 vCPUs (AMD EPYC).", "r²SCAN+rVV10 single point of the closed cell, in VASP (12 atoms): 67 s on 16 vCPUs (AMD EPYC).", "r²SCAN+rVV10 single point of a slab, in VASP, 3 runs (12 atoms): 680 to 1,088 s each on 16 vCPUs (AMD EPYC).", "r²SCAN+rVV10 single point of a partly opened cut, in VASP (12 atoms): 112 s on 16 vCPUs (AMD EPYC).", "HSE06 single point of the closed cell, in VASP (12 atoms): 80 s on 32 vCPUs (AMD EPYC).", "HSE06 single point of a slab, in VASP, 3 runs (12 to 48 atoms): 715 to 5,792 s each on 32 vCPUs (AMD EPYC, Intel Xeon).", "a search of faces in a wider cell on the learned potential PET-MAD, 6 runs (24 to 48 atoms): 741 to 6,791 s each on 16 vCPUs (AMD EPYC, Intel Xeon).", "r²SCAN relaxation of a slab, in VASP, 4 runs (48 atoms): 468 to 1,354 s each on 32 vCPUs (AMD EPYC).", "r²SCAN relaxation of a slab, from a shake, in VASP (48 atoms): 849 s on 32 vCPUs (AMD EPYC).", "r²SCAN single point of a slab, in VASP, 5 runs (48 atoms): 178 to 6,883 s each on 32 vCPUs (AMD EPYC, Intel Xeon).", "PBEsol single point of a slab, in VASP, 2 runs (48 atoms): 368 to 2,656 s each on 32 vCPUs (AMD EPYC, Intel Xeon).", "r²SCAN+rVV10 single point of a slab, in VASP, 2 runs (48 atoms): 516 to 7,264 s each on 32 vCPUs (AMD EPYC).", "r²SCAN phonons and stiffness of the unstrained crystal, in VASP (32 atoms): 1,080 s on 32 vCPUs (AMD EPYC)."]}